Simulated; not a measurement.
{"material": "Fddd TiSi₂(111) on F-43m InSb(110)", "family": "metals on semiconductors and insulators", "design": {"substrate": "InSb", "film": "TiSi2", "fit": 1}, "method": "One abrupt interface between two stoichiometric slabs in vacuum, at 0 K, with the film strained to the substrate. Indices are on the axes of each space group's standard setting. Each crystal was relaxed beforehand in r²SCAN+rVV10 in VASP. The learned potential PET-MAD ranked its faces and endings, and with D3 chose the arrangement, and but for magnetic metals and some other magnets set the film's thinning and inner displacements and each slab's far face, which DFT holds as they are. r²SCAN+rVV10 in our DFT code (PAW, 480 eV, dipole correction) relaxed up to 6 Å on each side of the interface, and the same atoms of each slab alone, for up to three pairs of endings. The values are those of the pair with the highest work of separation less the cost of its two cuts, which is the potential's less what the bare slabs gain in DFT. Band edges are those of the unstrained bulk crystals in HSE06, plus any spin–orbit shift from r²SCAN in VASP, lined up by the atoms' potentials in each slab's middle, and followed to the interface along any field there.", "check_against_measurements": {"summary": "The barriers were compared with published measurements on 249 pairs, whatever face was measured and with a pair's two barriers related by its measured gap, and were 0.45 eV off for electrons and 0.53 for holes (root mean square), with the largest misses on wide gaps. Their differences between two substrates under one metal beat predicting none, though for electrons only narrowly without the gaps of over 5 eV, but those between two metals on one substrate didn't: they were 0.44 eV off against 0.38, though 70% of those measured at 0.2 eV or more had the right sign. The works were compared with those of 62 pairs, mostly from liquid drops on ceramics or glass and then raised by 28% (the median by which the solid metals' calculated surface energies exceed their liquids' measured surface tensions), and were 0.76 J/m² too high on average, most of all on nitrides, SiC and diamond, and their differences were worse than predicting none (1.04 against 0.54 J/m²). The dipole is unchecked. Where two metals' barriers were calculated to differ by 0.65 eV or more, the measured difference was typically a third of that, so a ranking of metals is the calculation's, and may not hold in real contacts. The 25 electron barriers that were calculated at 0.6 eV or less, with 1.5 eV or more for holes, were 0.5 eV too low on average. About a fifth of the library was added after this comparison: most of its magnets, ordered alloys and semimetals, every crystal of over 24 atoms, and those with Pr, Nd or a noble gas. Eleven electron barriers with those metals, seven of them Cr's, were then 0.77 eV off, or 0.43 without Cr on BN, which was 2.2 eV too low. Three more were stopped unfinished.", "properties": {"electron barrier": {"bar": "missed, with an error in a change of substrate of 0.63 eV, against a bar of 0.40 and 1.31 for predicting no change", "least_change_taken_as_resolved": "0.65 eV"}, "hole barrier": {"bar": "missed, with an error in a change of substrate of 0.80 eV, against a bar of 0.40 and 1.71 for predicting no change", "least_change_taken_as_resolved": "0.8 eV"}}, "failed": {"a barrier's change between two metals on one substrate": "an error of 0.44 eV, against a bar of 0.40 and 0.38 for predicting no change", "work of separation": "an error in a change of 1.04 J/m², against a bar of 0.45 and 0.54 for predicting no change"}}, "known_limit": "Against measurements of liquid metals on crystals with a gap, this method's works of separation did worse than predicting no change. They are those of ideal, clean faces, and can be many times the measured ones, above all on diamond, SiC and nitrides. Our DFT code often warns that a k-mesh, which is shifted off Γ, lacks the crystal's symmetry. For 107 bulk crystals with that warning, the HSE06 gaps were within 0.1 eV of VASP's. Its effect on the slabs is untested.", "warnings": ["Nothing tests how far the two crystals would react in time, or whether this interface could be grown. Other faces, endings or oxygen contents can give very different values."], "caution": "Some of these results are doubtful; see the notes after them.", "substrate": {"formula": "InSb", "space_group": "F-43m", "lattice_lengths_A": [6.528, 6.528, 6.528], "face": "(110)", "cells_in_the_ending": 1, "outer_planes_before_relaxing": "InSb, InSb at 2.3 Å", "on_the_relaxed_bare_face": "each element's outermost atom lies at a depth of 0.0 Å for Sb and 0.8 Å for In", "hse06_gap_eV": 0.09, "r2scan_rvv10_gap_without_spin_orbit_coupling_eV": 0.09, "spin_orbit_coupling_included": true, "bare_ionisation_energy_eV": 4.59, "bare_electron_affinity_eV": 4.5}, "film": {"formula": "TiSi2", "space_group": "Fddd", "lattice_lengths_A": [4.777, 8.226, 8.508], "face": "(111)", "cells_in_the_ending": 1, "outer_planes_before_relaxing": "Si, Si at 0.9 Å, Ti at 1.3 Å, Ti at 2.2 Å (the cut goes through a plane of Si₂, and leaves it partly filled, with Si)", "on_the_relaxed_bare_face": "each element's outermost atom lies at a depth of 0.0 Å for Si and 1.0 Å for Ti", "note": "The lattice lengths are the unstrained crystal's, and the bare levels the strained film's.", "bare_work_function_eV": 4.59}, "fit": "4 cells of TiSi₂(111) on 3 of InSb(110), with [1-10] along [1-10], in 90.4 Å² and 156 atoms; the film is strained by +3.5% and −3.0% in the plane and −0.2% along its normal", "values": {"electron_barrier_eV": -0.25, "hole_barrier_eV": 0.34, "work_of_separation_J_per_m2": 0.86, "shortest_distance_across_A": 2.56, "interface_dipole_eV": 0.34}, "standard_errors": {"electron_barrier_eV": 0.25, "hole_barrier_eV": 0.25, "interface_dipole_eV": 0.25}, "definitions": {"electron_barrier_eV": "The substrate's conduction edge less the Fermi level.", "hole_barrier_eV": "The Fermi level less the substrate's valence edge.", "work_of_separation_J_per_m2": "The energy to part the interface into two relaxed slabs, with the film still strained.", "shortest_distance_across_A": "The shortest distance between an atom of the substrate and one of the film.", "interface_dipole_eV": "How far joining raises the film's levels against the substrate's, from where a common vacuum level puts them.", "standard_errors": "Rough allowances for tied endings, a field in a slab, charge in r²SCAN's bands or a semimetal's gap on the k-mesh. They aren't statistical, and leave out the method's own error."}, "search": ["the learned potential PET-MAD, with D3's dispersion, relaxed 32 placings, and has a work of separation of 1.06 J/m² for this one", "InSb ends, before relaxing and in one cell of its face, in InSb, InSb at 2.3 Å", "TiSi₂ ends, before relaxing and in one cell of its face, in Si, Si at 0.9 Å, Ti at 1.3 Å, Ti at 2.2 Å (the cut goes through a plane of Si₂, and leaves it partly filled, with Si)"], "other_endings": [], "bonding": "shortest distance across 2.56 Å (Si–Sb, the film's atom first); contacts within 1.17 times their covalent radii and 0.7 Å of both atoms' shortest: Si–Sb 4.4 per nm² at 2.56–2.83 Å, Si–In 4.4 per nm² at 2.82–2.92 Å, Ti–In 3.3 per nm² at 2.87–3.11 Å, Ti–Sb 2.2 per nm² at 2.92–3.22 Å", "structure": {"cell_A": [[4.616, 0.0, 0.0], [0.0, 19.583, 0.0], [0.0, 0.0, 50.4]], "symbols": "In Sb In Sb In Sb In Sb In Sb In Sb In Sb In Sb In Sb In Sb In Sb In Sb In Sb In Sb In Sb In Sb In Sb In Sb In Sb In Sb In Sb In Sb In Sb In Sb In Sb In Sb In Sb In Sb In Sb In Sb Si Si Ti Ti Si Si Si Si Ti Ti Si Si Si Si Ti Ti Si Si Si Si Ti Ti Si Si Si Si Ti Ti Si Si Si Si Ti Ti Si Si Si Si Ti Ti Si Si Si Si Ti Ti Si Si Si Si Ti Ti Si Si Si Si Ti Ti Si Si Si Si Ti Ti Si Si Si Si Ti Ti Si Si Si Si Ti Ti Si Si Si Si Ti Ti Si Si Si Si Ti Ti Si Si Si Si Ti Ti Si Si", "substrate_atoms": 60, "positions_from_the_learned_potential_A": [[2.3, 3.73, 7.72], [0.0, 5.1, 6.9], [0.01, 19.53, 9.4], [2.31, 1.58, 9.5], [2.31, 3.26, 11.77], [0.0, 4.9, 11.77], [0.0, 0.0, 14.08], [2.31, 1.63, 14.08], [2.31, 3.26, 16.39], [0.0, 4.9, 16.39], [0.0, 0.0, 18.7], [2.31, 1.63, 18.7], [2.31, 3.26, 21.0], [0.0, 4.9, 21.0], [0.0, 0.0, 23.31], [2.31, 1.63, 23.31], [2.35, 3.4, 25.61], [0.02, 5.07, 25.77], [4.6, 19.02, 28.07], [2.37, 1.18, 27.46], [2.3, 10.26, 7.72], [0.0, 11.63, 6.9], [0.01, 6.47, 9.4], [2.31, 8.11, 9.5], [2.31, 9.79, 11.77], [0.0, 11.42, 11.77], [0.0, 6.53, 14.08], [2.31, 8.16, 14.08], [2.31, 9.79, 16.39], [0.0, 11.42, 16.39], [0.0, 6.53, 18.7], [2.31, 8.16, 18.7], [2.31, 9.79, 21.0], [0.0, 11.42, 21.0], [0.0, 6.53, 23.31], [2.31, 8.16, 23.31], [2.24, 9.96, 25.42], [4.56, 11.5, 25.59], [4.26, 6.97, 27.99], [2.04, 8.95, 28.07], [2.3, 16.79, 7.72], [0.0, 18.15, 6.9], [0.01, 13.0, 9.4], [2.31, 14.64, 9.5], [2.31, 16.32, 11.77], [0.0, 17.95, 11.77], [0.0, 13.06, 14.08], [2.31, 14.69, 14.08], [2.31, 16.32, 16.39], [0.0, 17.95, 16.39], [0.0, 13.06, 18.7], [2.31, 14.69, 18.7], [2.31, 16.32, 21.0], [0.0, 17.95, 21.0], [0.0, 13.06, 23.31], [2.31, 14.69, 23.31], [2.3, 16.15, 25.67], [4.61, 17.76, 25.56], [0.42, 12.63, 28.16], [2.8, 14.51, 27.98], [2.25, 9.0, 43.5], [0.05, 11.94, 42.86], [1.13, 14.31, 42.54], [2.29, 11.36, 41.73], [3.45, 13.7, 41.15], [0.01, 10.77, 40.38], [1.08, 13.07, 40.16], [2.23, 10.24, 39.16], [3.43, 12.5, 38.86], [1.13, 14.45, 37.95], [1.14, 11.86, 37.63], [3.46, 13.84, 36.68], [3.39, 11.27, 36.45], [1.08, 13.25, 35.5], [1.1, 10.65, 35.18], [3.43, 12.6, 34.26], [3.45, 9.98, 33.96], [1.18, 12.04, 32.97], [2.2, 14.37, 32.81], [3.46, 11.39, 31.93], [4.54, 13.77, 31.49], [1.11, 10.7, 30.5], [2.21, 13.02, 30.5], [3.41, 10.8, 29.54], [3.4, 13.89, 43.5], [1.2, 16.84, 42.86], [2.28, 19.21, 42.54], [3.45, 16.26, 41.73], [4.6, 18.59, 41.15], [1.16, 15.67, 40.38], [2.23, 17.97, 40.16], [3.39, 15.14, 39.16], [4.58, 17.4, 38.86], [2.28, 19.35, 37.95], [2.3, 16.76, 37.63], [4.61, 18.74, 36.68], [4.54, 16.16, 36.45], [2.24, 18.14, 35.5], [2.26, 15.55, 35.18], [4.57, 17.51, 34.27], [4.6, 14.89, 33.97], [2.31, 16.95, 32.97], [3.36, 19.24, 32.77], [4.57, 16.32, 31.94], [1.09, 18.67, 31.4], [2.23, 15.6, 30.59], [3.35, 17.92, 30.36], [4.57, 15.97, 29.53], [4.56, 18.79, 43.5], [2.36, 2.15, 42.86], [3.43, 4.52, 42.54], [4.6, 1.57, 41.73], [1.14, 3.91, 41.15], [2.32, 0.98, 40.38], [3.39, 3.28, 40.16], [4.54, 0.45, 39.16], [1.12, 2.71, 38.86], [3.44, 4.66, 37.95], [3.45, 2.07, 37.63], [1.15, 4.05, 36.68], [1.08, 1.47, 36.45], [3.39, 3.46, 35.5], [3.41, 0.86, 35.18], [1.11, 2.8, 34.29], [1.14, 0.18, 34.0], [3.46, 2.23, 33.0], [4.51, 4.52, 32.79], [1.1, 1.59, 32.04], [2.22, 3.88, 31.49], [3.46, 0.91, 30.54], [4.46, 3.29, 30.39], [1.18, 1.51, 29.68], [1.1, 4.1, 43.5], [3.51, 7.05, 42.86], [4.59, 9.42, 42.54], [1.14, 6.47, 41.73], [2.29, 8.8, 41.15], [3.47, 5.88, 40.38], [4.54, 8.18, 40.16], [1.08, 5.34, 39.16], [2.27, 7.61, 38.86], [4.59, 9.56, 37.95], [4.61, 6.97, 37.63], [2.31, 8.94, 36.68], [2.23, 6.37, 36.45], [4.55, 8.35, 35.5], [4.56, 5.75, 35.18], [2.27, 7.7, 34.25], [2.29, 5.08, 33.98], [0.01, 7.12, 32.98], [1.04, 9.47, 32.77], [2.28, 6.45, 31.95], [3.39, 8.83, 31.45], [4.57, 5.78, 30.61], [1.03, 8.08, 30.49], [2.26, 5.8, 29.65]], "relaxed_positions_A": [[2.3, 3.73, 7.72], [0.0, 5.1, 6.9], [0.01, 19.53, 9.4], [2.31, 1.58, 9.5], [2.31, 3.26, 11.77], [0.0, 4.9, 11.77], [0.0, 0.0, 14.08], [2.31, 1.63, 14.08], [2.31, 3.26, 16.39], [0.0, 4.9, 16.39], [0.0, 0.0, 18.7], [2.31, 1.63, 18.7], [2.31, 3.26, 21.0], [0.0, 4.9, 21.0], [0.0, 0.0, 23.31], [2.31, 1.63, 23.31], [2.32, 3.41, 25.63], [0.0, 5.09, 25.75], [4.6, 19.05, 28.09], [2.36, 1.17, 27.45], [2.3, 10.26, 7.72], [0.0, 11.63, 6.9], [0.01, 6.47, 9.4], [2.31, 8.11, 9.5], [2.31, 9.79, 11.77], [0.0, 11.42, 11.77], [0.0, 6.53, 14.08], [2.31, 8.16, 14.08], [2.31, 9.79, 16.39], [0.0, 11.42, 16.39], [0.0, 6.53, 18.7], [2.31, 8.16, 18.7], [2.31, 9.79, 21.0], [0.0, 11.42, 21.0], [0.0, 6.53, 23.31], [2.31, 8.16, 23.31], [2.22, 9.97, 25.4], [4.55, 11.5, 25.58], [4.28, 6.93, 28.03], [2.09, 8.93, 28.05], [2.3, 16.79, 7.72], [0.0, 18.15, 6.9], [0.01, 13.0, 9.4], [2.31, 14.64, 9.5], [2.31, 16.32, 11.77], [0.0, 17.95, 11.77], [0.0, 13.06, 14.08], [2.31, 14.69, 14.08], [2.31, 16.32, 16.39], [0.0, 17.95, 16.39], [0.0, 13.06, 18.7], [2.31, 14.69, 18.7], [2.31, 16.32, 21.0], [0.0, 17.95, 21.0], [0.0, 13.06, 23.31], [2.31, 14.69, 23.31], [2.33, 16.15, 25.69], [4.63, 17.76, 25.58], [0.41, 12.62, 28.16], [2.76, 14.45, 27.96], [2.25, 9.06, 43.56], [0.05, 12.0, 42.92], [1.13, 14.37, 42.6], [2.3, 11.42, 41.79], [3.45, 13.76, 41.21], [0.01, 10.83, 40.44], [1.08, 13.13, 40.22], [2.24, 10.3, 39.23], [3.43, 12.56, 38.92], [1.13, 14.51, 38.01], [1.15, 11.92, 37.69], [3.47, 13.9, 36.74], [3.39, 11.32, 36.51], [1.09, 13.31, 35.56], [1.11, 10.71, 35.24], [3.43, 12.63, 34.3], [3.44, 10.03, 34.01], [1.16, 12.07, 33.04], [2.21, 14.39, 32.85], [3.47, 11.38, 31.92], [4.53, 13.75, 31.52], [1.09, 10.72, 30.53], [2.21, 13.02, 30.54], [3.41, 10.76, 29.52], [3.41, 13.95, 43.56], [1.21, 16.89, 42.92], [2.29, 19.27, 42.6], [3.45, 16.31, 41.79], [4.61, 18.65, 41.21], [1.17, 15.72, 40.44], [2.24, 18.03, 40.22], [3.39, 15.19, 39.23], [4.59, 17.46, 38.92], [2.29, 19.41, 38.01], [2.3, 16.81, 37.69], [4.62, 18.79, 36.74], [4.55, 16.22, 36.51], [2.24, 18.2, 35.56], [2.26, 15.6, 35.24], [4.58, 17.53, 34.3], [4.59, 14.93, 34.02], [2.31, 16.97, 33.03], [3.38, 19.25, 32.81], [4.58, 16.31, 31.96], [1.09, 18.64, 31.43], [2.23, 15.58, 30.59], [3.36, 17.91, 30.38], [4.57, 15.9, 29.57], [4.56, 18.85, 43.56], [2.36, 2.21, 42.92], [3.44, 4.58, 42.6], [4.6, 1.63, 41.79], [1.15, 3.96, 41.21], [2.32, 1.04, 40.44], [3.39, 3.34, 40.22], [4.55, 0.51, 39.23], [1.13, 2.77, 38.92], [3.44, 4.72, 38.01], [3.46, 2.13, 37.69], [1.16, 4.11, 36.74], [1.08, 1.53, 36.51], [3.4, 3.52, 35.56], [3.41, 0.92, 35.24], [1.13, 2.83, 34.33], [1.14, 0.22, 34.06], [3.47, 2.24, 33.06], [4.5, 4.52, 32.85], [1.11, 1.56, 32.06], [2.2, 3.85, 31.53], [3.49, 0.9, 30.58], [4.46, 3.28, 30.46], [1.22, 1.56, 29.71], [1.1, 4.16, 43.56], [3.52, 7.1, 42.92], [4.59, 9.48, 42.6], [1.14, 6.52, 41.79], [2.3, 8.86, 41.21], [3.48, 5.93, 40.44], [4.54, 8.24, 40.22], [1.08, 5.4, 39.23], [2.28, 7.66, 38.92], [4.6, 9.61, 38.01], [4.61, 7.02, 37.69], [2.31, 9.0, 36.74], [2.24, 6.43, 36.51], [4.55, 8.41, 35.56], [4.57, 5.81, 35.24], [2.28, 7.74, 34.28], [2.27, 5.13, 34.01], [-0.0, 7.13, 33.01], [1.05, 9.49, 32.8], [2.29, 6.46, 31.89], [3.37, 8.82, 31.47], [4.57, 5.78, 30.65], [1.03, 8.1, 30.49], [2.27, 5.65, 29.61]], "largest_force_eV_per_A": 0.049}, "notes_on_the_results": {"warnings": ["r²SCAN inverts InSb's bands, at least with spin–orbit coupling, so its shifts are those of its p and s levels at Γ, which were told apart once beforehand. Its edges are less sure for that.", "The Fermi level has reached r²SCAN's own conduction band, whose carriers hold it back, so the barriers are less sure. The edges are read just behind the relaxed atoms.", "A negative barrier's size isn't reliable, since the edges were corrected after the charge had settled, and the k-mesh misses the band's extremum. It means that there is little or no barrier, and that the other is about the gap.", "The joined cell has rearranged, moving an atom of Si in TiSi₂ by 1.3 Å, and another search could end elsewhere."]}, "run_times": ["structure search with the learned potential PET-MAD and D3 (156 atoms): 332 s on 16 vCPUs (AMD EPYC).", "r²SCAN+rVV10 potentials and edges of a bulk crystal in our DFT code (2 atoms): 5 s on 16 vCPUs (AMD EPYC).", "HSE06 band edges of a bulk crystal in our DFT code (2 atoms): 6 s on 16 vCPUs (AMD EPYC).", "r²SCAN+rVV10 relaxation of a slab in our DFT code, 3 runs (60 to 156 atoms): 174 to 725 s each on 16 vCPUs (Intel Xeon).", "r²SCAN+rVV10 single point of a slab in our DFT code, 3 runs (60 to 156 atoms): 125 to 597 s each on 16 vCPUs (Intel Xeon)."]}